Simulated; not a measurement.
{"formula": "CaFe3N3", "space_group": "P2_1/m", "property": "altermagnetism and spin splitting", "method": {"name": "r²SCAN", "program": "dft", "known_error": "Its classing of a given order agreed with a second analysis for all 137 antiferromagnets in our tests, so it is as sure as the calculated order and structure."}, "notes": ["These values belong to the calculated collinear order, which may well not be the real one, and another order would have others.", "In the calculated order, spins are parallel out to 2.58 Å, and opposed in half of the Fe1–Fe2 pairs at 2.60 Å and in half of the Fe1–Fe1 pairs at 2.68 Å. An element's sites are numbered as they come in the structure. The real crystal's pattern can be another.", "The remaining notes are on the crystal's structure and ground state.", "r²SCAN can choose the wrong magnetic order, or give one to a crystal that really has none."], "caution": "The crystal's structure or ground state is in some doubt; see the notes after the results.", "values": {"is_altermagnet": false, "largest_spin_moment_within_a_sphere_μB": 2.86}, "structure": {"cell": {"a": 7.7, "b": 3.057, "c": 7.762, "beta": 116.61}, "sites": [["Ca", "2e", 0.1634, 0.25, 0.244], ["Fe", "2e", 0.1276, 0.25, 0.6421], ["Fe", "2e", 0.575, 0.25, 0.2892], ["Fe", "2e", 0.7012, 0.25, 0.0325], ["N", "2e", 0.1307, 0.25, 0.8948], ["N", "2e", 0.5824, 0.25, 0.7557], ["N", "2e", 0.8326, 0.25, 0.4967]], "relaxed_in": "r²SCAN", "starting_structure": "a guess, made by putting other elements into another crystal's structure, and relaxing or resizing it with learned potentials"}, "ground_state": {"method": "r²SCAN", "program": "dft", "energy_above_hull_meV_per_atom": 0, "magnetic_order": "antiferromagnetic"}, "notes_on_the_results": {"notes": ["It isn't an altermagnet, since a translation takes one spin's atoms to the other's, which makes the two spins' bands the same at every k-point. None of the orders that were searched is one.", "The remaining notes are on the crystal's structure and ground state.", "In its magnetic order, a distortion strains the crystal by up to 0.5% and shifts atoms by up to 0.04 Å, which is averaged out in the structure that is given.", "Calculated moments can open a gap as narrow as this crystal's in one that is really a metal, as r²SCAN's do in TaSe₂, though a real gap may also be wider."]}}